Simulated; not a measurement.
{"material": "F-43m ZnTe(100) on P4/nmm NaMgAs(001)", "family": "junctions of semiconductors and insulators", "design": {"substrate": "NaMgAs", "film": "ZnTe", "fit": 1}, "method": "One abrupt interface between two stoichiometric slabs in vacuum, at 0 K, with the film strained to the substrate. Indices are on the axes of each space group's standard setting. Each crystal was relaxed beforehand in r²SCAN+rVV10 in VASP. The learned potential PET-MAD ranked its faces and endings, and with D3 chose the arrangement, and but for magnetic metals and some other magnets set the film's thinning and inner displacements and each slab's far face, which DFT holds as they are. r²SCAN+rVV10 in our DFT code (PAW, 480 eV, dipole correction) relaxed up to 6 Å on each side of the interface, and the same atoms of each slab alone, for up to three pairs of endings. The values are those of the pair with the highest work of separation less the cost of its two cuts, which is the potential's less what the bare slabs gain in DFT. Band edges are those of the unstrained bulk crystals in HSE06, plus any spin–orbit shift from r²SCAN in VASP, lined up by the atoms' potentials in each slab's middle, and followed to the interface along any field there.", "check_against_measurements": {"summary": "The valence offsets were compared with published measurements on 103 pairs, whatever face was measured, and the conduction offsets on 40, many of them derived from measured gaps. They were 0.91 and 0.93 eV off (root mean square). Half of the valence offsets were within 0.38 eV, but 19 missed by over 1 eV, and the worst by 3.9 eV. Sorted afterwards, those with a face that is said to be made neutral by a partly filled plane, or with a warning of a field, did no better than predicting no change, and those with a gap of over 6 eV were about 1.2 eV off. The work and the dipole are unchecked. About a fifth of the library was added after this comparison: most of its magnets, ordered alloys and semimetals, every crystal of over 24 atoms, and those with Pr, Nd or a noble gas.", "properties": {"valence offset": {"bar": "missed, with a mean error in a change of 0.92 eV, against a bar of 0.35 and 1.76 for predicting no change", "least_change_taken_as_resolved": "0.95 eV"}, "conduction offset": {"bar": "missed, with a mean error in a change of 0.70 eV, against a bar of 0.35 and 1.42 for predicting no change", "least_change_taken_as_resolved": "0.95 eV"}}}, "known_limit": "Our DFT code often warns that a k-mesh, which is shifted off Γ, lacks the crystal's symmetry. For 107 bulk crystals with that warning, the HSE06 gaps were within 0.1 eV of VASP's. Its effect on the slabs is untested.", "warnings": ["Nothing tests how far the two crystals would react in time, or whether this interface could be grown. Other faces, endings or oxygen contents can give very different values."], "caution": "Some of these results are doubtful; see the notes after them.", "substrate": {"formula": "NaMgAs", "space_group": "P4/nmm", "lattice_lengths_A": [4.365, 4.365, 7.084], "face": "(001)", "cells_in_the_ending": 1, "outer_planes_before_relaxing": "Na, As at 1.0 Å, Mg₂ at 2.6 Å", "on_the_relaxed_bare_face": "each element's outermost atom lies at a depth of 0.0 Å for Na, 0.9 Å for As and 2.5 Å for Mg", "hse06_gap_eV": 1.76, "r2scan_rvv10_gap_without_spin_orbit_coupling_eV": 1.73, "spin_orbit_coupling_included": true, "bare_ionisation_energy_eV": 3.2, "bare_electron_affinity_eV": 1.44}, "film": {"formula": "ZnTe", "space_group": "F-43m", "lattice_lengths_A": [6.085, 6.085, 6.085], "face": "(100)", "cells_in_the_ending": 2, "outer_planes_before_relaxing": "Zn, Te₂ at 1.5 Å", "on_the_relaxed_bare_face": "each element's outermost atom lies at a depth of 0.0 Å for Zn and 0.0 Å for Te", "note": "The lattice lengths are the unstrained crystal's, and the bare levels the strained film's.", "hse06_gap_eV": 2.03, "r2scan_rvv10_gap_without_spin_orbit_coupling_eV": 1.83, "spin_orbit_coupling_included": true, "bare_ionisation_energy_eV": 5.21, "bare_electron_affinity_eV": 3.18}, "fit": "2 cells of ZnTe(100) on 2 of NaMgAs(001), with [001] along [110], in 38.1 Å² and 60 atoms; the film is strained by +1.5% and +1.5% in the plane and −1.6% along its normal", "values": {"valence_offset_eV": 0.06, "conduction_offset_eV": 0.34, "work_of_separation_J_per_m2": 0.67, "shortest_distance_across_A": 2.46, "interface_dipole_eV": 2.07, "alignment": "between types I and II, as the two valence edges are nearly level"}, "standard_errors": {}, "definitions": {"valence_offset_eV": "The film's valence edge less the substrate's.", "conduction_offset_eV": "The film's conduction edge less the substrate's.", "work_of_separation_J_per_m2": "The energy to part the interface into two relaxed slabs, with the film still strained.", "shortest_distance_across_A": "The shortest distance between an atom of the substrate and one of the film.", "interface_dipole_eV": "How far joining raises the film's levels against the substrate's, from where a common vacuum level puts them."}, "search": ["the learned potential PET-MAD, with D3's dispersion, relaxed 32 placings of 2 pairs of endings, and has a work of separation of 0.78 J/m² for this one", "NaMgAs ends, before relaxing and in one cell of its face, in Na, As at 1.0 Å, Mg₂ at 2.6 Å", "ZnTe(100) is made neutral by a partly filled outer plane, and ends, before relaxing and in 2 cells of its face, in Zn, Te₂ at 1.5 Å"], "other_endings": ["in the same DFT with ZnTe ending in Te, Zn₂ at 1.5 Å, which ranks 0.63 J/m² behind: valence offset −1.76 eV, conduction offset −1.48 eV, dipole +1.22 eV and work of separation 0.28 J/m², with a bare ionisation energy of 6.17 eV for ZnTe and Te–Na nearest across (its joined cell's furthest atom, of Zn, moved 0.64 Å; less sure, for charge in r²SCAN's own bands)"], "bonding": "shortest distance across 2.46 Å (Zn–As, the film's atom first); contacts within 1.17 times their covalent radii and 0.7 Å of both atoms' shortest: Zn–As 2.6 per nm² at 2.46 Å, Te–Na 10.5 per nm² at 3.21–3.31 Å", "structure": {"cell_A": [[4.365, 4.365, 0.0], [-4.365, 4.365, 0.0], [0.0, 0.0, 50.4]], "symbols": "Na As Mg Mg As Na Na As Mg Mg As Na Na As Mg Mg As Na Na As Mg Mg As Na Na As Mg Mg As Na Na As Mg Mg As Na Zn Te Te Zn Zn Te Te Zn Zn Te Te Zn Zn Te Te Zn Zn Te Te Zn Zn Te Te Zn", "substrate_atoms": 36, "positions_from_the_learned_potential_A": [[-0.01, 2.19, 6.8], [-2.19, 4.37, 7.72], [4.35, 4.36, 9.28], [2.17, 2.18, 9.28], [-0.01, 2.18, 10.81], [-2.18, 4.37, 11.82], [0.0, 2.18, 13.73], [-2.18, 4.37, 14.77], [0.0, 0.0, 16.32], [2.18, 2.18, 16.32], [0.0, 2.18, 17.86], [-2.18, 4.37, 18.9], [0.0, 2.18, 20.81], [-2.18, 4.38, 21.83], [0.0, 8.71, 23.36], [-2.14, 6.56, 23.36], [0.0, 2.2, 24.9], [-2.11, 4.36, 26.08], [-0.01, 6.55, 6.8], [2.17, 4.37, 7.72], [-0.01, 4.36, 9.28], [2.17, 6.55, 9.28], [-0.01, 6.55, 10.81], [2.18, 4.37, 11.82], [0.0, 6.55, 13.73], [2.18, 4.37, 14.77], [0.0, 4.37, 16.32], [-2.18, 2.18, 16.32], [0.0, 6.55, 17.86], [2.18, 4.37, 18.9], [0.0, 6.55, 20.81], [2.18, 4.38, 21.83], [0.0, 4.41, 23.37], [2.14, 6.56, 23.37], [-0.01, 6.56, 24.87], [2.31, 4.36, 26.09], [0.16, 6.58, 43.6], [2.09, 2.21, 43.56], [-1.76, 2.21, 43.56], [2.35, 4.4, 41.99], [-2.01, 4.39, 41.99], [0.17, 4.41, 40.47], [-4.2, 4.38, 40.47], [0.17, 6.58, 38.97], [0.17, 2.21, 38.97], [-2.01, 6.58, 37.48], [-2.01, 2.21, 37.48], [2.35, 4.4, 35.98], [-2.01, 4.4, 35.98], [0.17, 4.4, 34.48], [-4.2, 4.4, 34.48], [0.17, 6.58, 32.99], [0.17, 2.21, 32.99], [-2.01, 6.58, 31.5], [-2.01, 2.21, 31.5], [2.34, 4.39, 30.01], [-2.01, 4.4, 30.02], [0.16, 4.53, 28.47], [-4.2, 4.27, 28.49], [0.12, 2.21, 27.36]], "relaxed_positions_A": [[-0.01, 2.19, 6.8], [-2.19, 4.37, 7.72], [4.35, 4.36, 9.28], [2.17, 2.18, 9.28], [-0.01, 2.18, 10.81], [-2.18, 4.37, 11.82], [0.0, 2.18, 13.73], [-2.18, 4.37, 14.77], [0.0, 0.0, 16.32], [2.18, 2.18, 16.32], [0.0, 2.18, 17.86], [-2.18, 4.37, 18.9], [0.0, 2.18, 20.81], [-2.18, 4.37, 21.85], [0.01, 8.7, 23.38], [-2.13, 6.56, 23.38], [0.0, 2.19, 24.92], [-2.1, 4.36, 26.1], [-0.01, 6.55, 6.8], [2.17, 4.37, 7.72], [-0.01, 4.36, 9.28], [2.17, 6.55, 9.28], [-0.01, 6.55, 10.81], [2.18, 4.37, 11.82], [0.0, 6.55, 13.73], [2.18, 4.37, 14.77], [0.0, 4.37, 16.32], [-2.18, 2.18, 16.32], [0.0, 6.55, 17.86], [2.18, 4.37, 18.9], [0.0, 6.55, 20.81], [2.18, 4.38, 21.85], [0.01, 4.42, 23.39], [2.14, 6.56, 23.38], [-0.0, 6.56, 24.9], [2.3, 4.36, 26.11], [0.16, 6.58, 43.64], [2.08, 2.21, 43.6], [-1.76, 2.21, 43.6], [2.35, 4.39, 42.03], [-2.02, 4.39, 42.03], [0.16, 4.4, 40.51], [-4.2, 4.38, 40.51], [0.17, 6.58, 39.01], [0.17, 2.21, 39.01], [-2.02, 6.58, 37.52], [-2.02, 2.21, 37.52], [2.35, 4.39, 36.02], [-2.02, 4.39, 36.02], [0.17, 4.39, 34.52], [-4.2, 4.39, 34.52], [0.17, 6.58, 33.03], [0.17, 2.21, 33.03], [-2.01, 6.58, 31.54], [-2.02, 2.21, 31.54], [2.33, 4.39, 30.05], [-2.02, 4.4, 30.06], [0.16, 4.52, 28.51], [-4.2, 4.27, 28.52], [0.11, 2.21, 27.38]], "largest_force_eV_per_A": 0.024}, "notes_on_the_results": {"warnings": ["ZnTe's bare levels, and so the dipole, are those of its partly filled plane, and may be far from a real surface's. So may the line-up, where the crystals hardly bond.", "Alone, the slab of ZnTe has rearranged, moving an atom of Zn by 1.4 Å. Its bare levels are that slab's, and the work is measured against it."]}, "run_times": ["structure search with the learned potential PET-MAD and D3 (60 atoms): 134 s on 16 vCPUs (AMD EPYC).", "r²SCAN+rVV10 potentials and edges of a bulk crystal in our DFT code, 2 runs (2 to 6 atoms): 4 s each on 16 vCPUs (AMD EPYC).", "HSE06 band edges of a bulk crystal in our DFT code, 2 runs (2 to 6 atoms): 12 to 26 s each on 16 vCPUs (AMD EPYC, Intel Xeon).", "r²SCAN+rVV10 relaxation of a slab in our DFT code, 5 runs (24 to 60 atoms): 33 to 319 s each on 16 vCPUs (Intel Xeon).", "r²SCAN+rVV10 single point of a slab in our DFT code, 5 runs (24 to 60 atoms): 13 to 156 s each on 16 vCPUs (AMD EPYC, Intel Xeon)."]}